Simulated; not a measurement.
{"film": "amorphous InGaZnO₄", "defect": "an oxygen vacancy", "series": "Oxygen vacancies in amorphous InGaZnO₄, from site to site", "method": "Plane-wave PAW DFT in our DFT code, at the one k-point (¼, ¼, ¼) and at the film's own fixed lattice. r²SCAN found the structures, with the middle of a smooth cutoff at 330 eV in the searches and then at 540 eV. HSE06, DD-PBE0 and HISS are single points at those structures, at 510 eV. DD-PBE0 has 1/ε∞ = 0.276 of exact exchange, by the film's calculated ε∞, and HISS is a double range-separated hybrid. An even number of electrons was relaxed without spin, and then tested for a lower magnetic state in r²SCAN, but in the hybrids only at saddles with a narrow gap. \"HSE06, relaxed\" is no single point, but has each structure converged again in HSE06. At each charge DFT relaxed starting structures about the site, and for a full shell that stayed there a learned potential proposed more. The lowest form at the site was taken, which needn't be the lowest in the cell. Where hops were searched, it then settled, step by step, into any lower minimum that it reaches with its electrons kept, either over less than 0.2 eV or, if that minimum is no hop away, by a way no higher than its lowest hop. Values are for the settled form unless they say otherwise. A vacancy lies at that O site of the perfect film which is left over when all O are matched to those by the least movement, so it can move while trapped electrons stay on some of the same metals. An ionised one often settles at another site, and its main level then includes that move. Annealing, which wasn't done, would let an ionised one find lower sites and the glass close up further about it, and so raise its levels. A hop moves an O or H by over 1.5 Å to another site, or changes what an H is bonded to. It keeps any trapped electrons at every minimum and saddle on its way, and in r²SCAN has a barrier back of at least 0.15 eV. Its barrier is r²SCAN's highest saddle over the start, with no zero-point energy or correction for images. Where it has several, those within 0.1 eV of that one were tested too, and some lower ones, as where its prefactor is large. Its rate adds the waiting time over any of them that lengthens the wait by a quarter or more in some method. An untested one may still be the slowest. A rate is along that one way, and counts no time in any minimum but the start. A hop's end may fall further. A single hop may be undone, so these aren't the activation energies of diffusion. Climbing-image nudged elastic bands (NEBs) ran towards the likeliest neighbouring minima. A saddle was sought at each hump, and any that converged was relaxed down both sides, until saddles, or NEBs with no hump, joined the two ends, or a few rounds had run. The lowest hops found are given, with each sort of end in turn. Rates are from harmonic transition-state theory with quantum modes and no thermal expansion, times Skodje and Truhlar's tunnelling factor for a parabolic barrier. A prefactor is one saddle's rate divided by exp(−barrier/kT), so it includes the zero-point energy, which the barrier leaves out. Every method's rate has r²SCAN's prefactor, in which any other mode within 15 cm⁻¹ of zero counts as 15. The modes are the whole cell's, at the lower cutoff. Structures and charges are r²SCAN's. In, Ga and Zn count as bonded to O within 2.65, 2.35 and 2.5 Å, and to H within 2.45, 2.2 and 2.25. A bond to O is broken or made if it passes that by 0.15 Å on both sides. Coordinates are in Å from the O, the vacant site, the H or the middle of two H.", "film's_making": "The film is modelled by 8 cubic, periodic and stoichiometric cells of 168 atoms, with no surface and no hydrogen of their own. A learned potential cooled each from a melt, at 10 K/ps from 1,900 to 700 K, at no pressure. r²SCAN relaxed the cells to zero pressure, though a cube keeps a shear stress of about 1 GPa, and aged them: it put a vacancy (neutral, and +2) or a proton at each O, or a hydride beside each metal atom, relaxed, undid that and relaxed again, and kept any form that was over 0.04 eV lower with no O–O or metal–metal bond. A wider search can still find lower ones. A sputtered or ALD film isn't made so, and its structure may differ.", "known_errors": "At 34 sites r²SCAN's search was repeated with twice the effort and another seed. Of their 50 lowest barriers, 37 stayed within 0.05 eV. The rest moved by a median of 24%, and three several-fold, mostly as the defect began in another form. At the full cutoff and with opposite finite differences, 12 hops' r²SCAN prefactors moved by 0.08 of a decade (root mean square; 20%), but the harmonic approximation itself wasn't tested. Converged again in cells eight times as large, in r²SCAN at the lower cutoff, 61 barriers moved by 0.10 eV (root mean square; 12% of their mean), and most where the defect rearranges the film widely. Nine more had saddles whose filled level lay over r²SCAN's conduction edge or within 0.3 eV of it, and at least four of those ionised. Even with their electrons kept at the defect, the nine fell by 25% on average (17% in HSE06 at those structures), and two by over 75%. At the same structures, 31 r²SCAN barriers differed in VASP by 0.05 eV (root mean square; 6%). Against the RPA at the same structures, 36 barriers of defects with H were on average 12% lower in r²SCAN, and 7 to 8% in HSE06 and DD-PBE0, while HISS's scattered by 12%. For 24 of bare vacancies, the root mean square difference was 5% in HSE06 and DD-PBE0, 10% in r²SCAN and 14% in HISS. ", "lab_check": "We found no measured barrier or rate that is known to be this defect's, so these values are unchecked. Models of films' anneals and transistors' drift that were built on like calculations have missed their tests against measurements.", "cell": {"atoms": "In24 Ga24 Zn24 O96", "side_Å": 12.93, "film's_density_g/cm³": 5.84}, "site": "cell 2, site 164 (InGaZn), an O that was chosen at random, apart from its cell's others", "charges": [{"charge": "+2", "start": {"vacant_O_site_in_the_perfect_film": {"its_metals_(and_how_many_O_each_has)": "Ga at 1.84 Å (4 O), Zn at 1.96 Å (4 O), In at 2.19 Å (6 O)", "Bader_charge_e": -1.29, "electron's_potential_energy_over_the_mean_at_O_eV": 0.51}}, "search": "12 relaxations at neighbouring places, 21 NEBs and 23 saddles", "hops": [{"hop": "the vacancy moves", "saddles_on_the_way": 1, "film's_change": {"furthest_move": "O by 1.92 Å", "move_over_0.5_Å": "2 O and 1 Ga", "bonds_broken": "1 Zn–O", "bonds_made": "1 In–O"}, "saddle": {"its_unstable_mode_moves_most": "O", "moving_O's_metals": "Ga at 1.81 Å (4 O), Zn at 1.90 Å (4 O)", "atoms_within_3.5_Å_of_the_moving_O_xyz": "O 0.00 0.00 0.00; Ga -0.65 1.26 -1.13; Zn 1.86 -0.28 0.22; O -2.08 -1.65 0.50; In -1.20 -0.89 2.27; Zn 0.35 -2.22 -1.67; O 1.89 -2.13 -0.58; O -2.48 1.37 -0.95; O 0.20 2.87 -1.00; O 2.80 1.44 -0.45; O -0.95 0.95 -2.98; Zn 1.78 2.97 0.13", "imaginary_wavenumber_cm⁻¹": 127}, "end": {"metals_about_the_emptied_site": "In2GaZn"}, "end_over_the_start_eV": {"r²SCAN": 0.42, "HSE06": 0.52, "DD-PBE0": 0.55, "HISS": 0.67, "HSE06, relaxed": 0.5}, "barrier_eV": {"r²SCAN": 0.65, "HSE06": 0.69, "DD-PBE0": 0.71, "HISS": 0.78}, "barrier's_range_across_methods": {"eV": 0.13, "percent_of_their_mean": 18}, "zero-point_change_eV": -0.03, "rates": {"100 °C": {"prefactor_THz": 26.0, "log10_of_the_rate_per_second": {"r²SCAN": 4.7, "HSE06": 4.1, "DD-PBE0": 3.8, "HISS": 2.9}, "range_in_decades": 1.7}, "250 °C": {"prefactor_THz": 24.0, "log10_of_the_rate_per_second": {"r²SCAN": 7.1, "HSE06": 6.7, "DD-PBE0": 6.5, "HISS": 5.9}, "range_in_decades": 1.2}, "400 °C": {"prefactor_THz": 23.0, "log10_of_the_rate_per_second": {"r²SCAN": 8.5, "HSE06": 8.2, "DD-PBE0": 8.0, "HISS": 7.5}, "range_in_decades": 1.0}}, "notes": ["At the saddle, relaxing in HSE06 led to another structure, with a move of 0.6 Å, so that has no value."]}, {"hop": "the vacancy moves", "saddles_on_the_way": 1, "film's_change": {"furthest_move": "O by 2.06 Å", "move_over_0.5_Å": "6 O, 2 Ga, 2 Zn and 2 In", "bonds_broken": "3 In–O, 1 Ga–O and 3 Zn–O", "bonds_made": "2 In–O, 3 Ga–O and 5 Zn–O"}, "saddle": {"its_unstable_mode_moves_most": "Ga", "moving_O's_metals": "Ga at 1.79 Å (3 O), Zn at 1.96 Å (4 O), Zn at 2.06 Å (4 O)", "atoms_within_3.5_Å_of_the_moving_O_xyz": "O 0.00 0.00 0.00; Ga -0.81 1.59 0.00; Zn 1.79 -0.21 0.77; Zn 0.01 -1.90 -0.81; O 1.71 -2.08 0.11; O -2.10 -1.56 1.24; O -2.55 1.42 -0.40; O 0.20 2.99 -0.42; O 2.67 1.54 0.25; O 0.59 -1.42 -2.84; In 0.34 0.69 -3.40", "imaginary_wavenumber_cm⁻¹": 83}, "end": {"metals_about_the_emptied_site": "InGaZn"}, "end_over_the_start_eV": {"r²SCAN": -0.35, "HSE06": -0.29, "DD-PBE0": -0.28, "HISS": -0.14, "HSE06, relaxed": -0.3}, "barrier_eV": {"r²SCAN": 1.01, "HSE06": 1.07, "DD-PBE0": 1.09, "HISS": 1.24, "HSE06, relaxed": 1.07}, "barrier's_range_across_methods": {"eV": 0.22, "percent_of_their_mean": 20}, "zero-point_change_eV": -0.03, "rates": {"100 °C": {"prefactor_THz": 6.5, "log10_of_the_rate_per_second": {"r²SCAN": -0.9, "HSE06": -1.6, "DD-PBE0": -2.0, "HISS": -3.9, "HSE06, relaxed": -1.6}, "range_in_decades": 3.0}, "250 °C": {"prefactor_THz": 5.8, "log10_of_the_rate_per_second": {"r²SCAN": 3.0, "HSE06": 2.5, "DD-PBE0": 2.2, "HISS": 0.9, "HSE06, relaxed": 2.4}, "range_in_decades": 2.1}, "400 °C": {"prefactor_THz": 5.5, "log10_of_the_rate_per_second": {"r²SCAN": 5.1, "HSE06": 4.7, "DD-PBE0": 4.6, "HISS": 3.5, "HSE06, relaxed": 4.7}, "range_in_decades": 1.7}}}, {"hop": "the vacancy moves", "saddles_on_the_way": 3, "film's_change": {"furthest_move": "O by 3.79 Å", "move_over_0.5_Å": "5 O, 1 Zn, 3 In and 1 Ga", "bonds_broken": "4 In–O, 1 Ga–O and 2 Zn–O", "bonds_made": "3 In–O, 2 Ga–O and 3 Zn–O"}, "saddle": {"its_unstable_mode_moves_most": "O", "moving_O's_metals": "Ga at 1.81 Å (4 O), In at 2.12 Å (5 O)", "atoms_within_3.5_Å_of_the_moving_O_xyz": "O 0.00 0.00 0.00; Ga 0.05 -0.50 -1.74; In -1.03 0.09 1.85; O 1.09 0.82 -2.49; O 1.96 2.03 0.36; O -2.45 -1.15 0.98; O -1.70 -0.52 -2.36; In -0.02 2.97 0.36; Zn 2.55 1.06 -1.21; O 0.11 1.82 2.41; O 0.06 -1.51 2.65; In -0.51 -2.97 1.26; Ga 1.99 1.60 2.17; O 0.91 -2.01 -2.54", "imaginary_wavenumber_cm⁻¹": 132}, "end": {"metals_about_the_emptied_site": "In2Zn"}, "end_over_the_start_eV": {"r²SCAN": -0.39, "HSE06": -0.35, "DD-PBE0": -0.33, "HISS": -0.2, "HSE06, relaxed": -0.34}, "barrier_eV": {"r²SCAN": 1.18, "HSE06": 1.32, "DD-PBE0": 1.37, "HISS": 1.6, "HSE06, relaxed": 1.32}, "barrier's_range_across_methods": {"eV": 0.42, "percent_of_their_mean": 31}, "zero-point_change_eV": -0.08, "other_saddles_that_slow_it": [{"over_r²SCAN's_highest_eV": {"r²SCAN": -0.11, "HSE06": -0.14, "DD-PBE0": -0.15, "HISS": -0.21}, "imaginary_wavenumber_cm⁻¹": 78, "zero-point_change_eV": -0.05, "prefactor_THz": {"100 °C": 9.4, "250 °C": 7.8, "400 °C": 7.1}}], "rates": {"100 °C": {"prefactor_THz": 26.0, "log10_of_the_rate_per_second": {"r²SCAN": -2.6, "HSE06": -4.4, "DD-PBE0": -5.0, "HISS": -8.2, "HSE06, relaxed": -4.5}, "range_in_decades": 5.6}, "250 °C": {"prefactor_THz": 18.0, "log10_of_the_rate_per_second": {"r²SCAN": 1.8, "HSE06": 0.5, "DD-PBE0": 0.1, "HISS": -2.2, "HSE06, relaxed": 0.5}, "range_in_decades": 4.0}, "400 °C": {"prefactor_THz": 15.0, "log10_of_the_rate_per_second": {"r²SCAN": 4.2, "HSE06": 3.2, "DD-PBE0": 2.9, "HISS": 1.2, "HSE06, relaxed": 3.2}, "range_in_decades": 3.0}}, "notes": ["Its rates count the other saddle given too, while the barrier and the prefactor beside them are those of r²SCAN's highest alone. A height over it is from single points at both saddles, as the search left them, with spin tested only at a narrow gap. Relaxed HSE06 takes HSE06's."]}]}, {"charge": "0", "start": {"vacant_O_site_in_the_perfect_film": {"its_metals_(and_how_many_O_each_has)": "Ga at 1.84 Å (4 O), Zn at 1.96 Å (4 O), In at 2.19 Å (6 O)", "Bader_charge_e": -1.29, "electron's_potential_energy_over_the_mean_at_O_eV": 0.51}, "trapped_electrons": {"of_the_highest_filled_level": "Ga with 3 O has 24% (and gains 0.74 e), Zn with 3 O has 17% (and gains 0.36 e)", "closest_of_those_metals": "Ga–Zn at 2.56 Å, against 2.94 in the perfect film"}}, "search": "13 relaxations at neighbouring places, 18 NEBs and 22 saddles", "ionising": "It can give electrons to the conduction band. In r²SCAN the lowest such way found has its top 0.38 eV over the start. That is only an upper bound, and has no rate, since the band lies well over its true edge at this k-point. That way is lower than any hop that was found at this charge, so in r²SCAN it would probably ionise first.", "hops": [{"hop": "the vacancy moves", "saddles_on_the_way": 1, "film's_change": {"furthest_move": "O by 2.67 Å", "move_over_0.5_Å": "2 O and 1 Zn", "bonds_broken": "1 In–O and 1 Zn–O", "bonds_made": "1 Ga–O and 1 Zn–O"}, "saddle": {"its_unstable_mode_moves_most": "O", "moving_O's_metals": "In at 2.09 Å (5 O), In at 2.11 Å (6 O), In at 2.11 Å (5 O)", "atoms_within_3.5_Å_of_the_moving_O_xyz": "O 0.00 0.00 0.00; In 0.31 1.52 1.41; In -1.21 -0.88 -1.49; In 1.09 -1.65 0.75; Ga 1.57 0.50 -2.10; O 1.57 -0.04 2.19; O 0.40 -2.35 -1.25; O -0.16 2.76 -0.34; O -0.14 0.69 -2.75; O -2.54 0.94 -1.45; Zn -2.76 1.32 0.34; O -2.56 -1.89 -0.16; Zn -1.11 2.24 -1.97; O -0.39 -2.85 1.67", "imaginary_wavenumber_cm⁻¹": 186}, "end": {"trapped_electrons": {"of_the_highest_filled_level": "Zn with 3 O has 18% (and gains 0.40 e), In with 5 O has 16% (and gains 0.54 e)", "closest_of_those_metals": "Zn–In at 2.71 Å, against 3.21 in the perfect film"}, "metals_about_the_emptied_site": "In3Zn"}, "end_over_the_start_eV": {"r²SCAN": -0.05, "HSE06": -0.04, "DD-PBE0": -0.02, "HISS": 0.05}, "barrier_eV": {"r²SCAN": 0.87, "HSE06": 1.09, "DD-PBE0": 1.22, "HSE06, relaxed": 1.04}, "barrier's_range_across_methods": {"eV": 0.35, "percent_of_their_mean": 33}, "zero-point_change_eV": -0.05, "rates": {"100 °C": {"prefactor_THz": 430.0, "log10_of_the_rate_per_second": {"DD-PBE0": -1.9, "HSE06, relaxed": 0.5}, "range_in_decades": 2.4}, "250 °C": {"prefactor_THz": 380.0, "log10_of_the_rate_per_second": {"DD-PBE0": 2.8, "HSE06, relaxed": 4.5}, "range_in_decades": 1.7}, "400 °C": {"prefactor_THz": 370.0, "log10_of_the_rate_per_second": {"DD-PBE0": 5.4, "HSE06, relaxed": 6.8}, "range_in_decades": 1.3}}, "notes": ["At the saddle, in HISS, the electrons lie in the conduction band, so there is no value.", "At the saddle, in r²SCAN and HSE06, the highest filled level lies over the conduction edge or within 0.3 eV of it, so in a larger cell the band may take its electrons.", "At the saddle, in HISS, two electrons are unpaired, though the structure was found without spin.", "At the saddle, the program warns of gap_may_close in HISS.", "At the end, relaxing in HSE06 led to another structure, with a move of 0.8 Å, so that has no value."]}]}], "note_on_the_runs": "A run of rough relaxations has up to four, with the time of all and the steps of the longest.", "run_times": ["rough r²SCAN relaxations of a search, in our DFT code, 7 runs (167 atoms): 32 to 321 s each on 8 vCPUs (AMD EPYC).", "rough r²SCAN bands, with their saddles and descents, in our DFT code, 39 runs (167 atoms): 91 to 1,785 s each on 8 vCPUs (AMD EPYC).", "r²SCAN saddle search and single point, in our DFT code, 5 runs (167 atoms): 260 to 541 s each on 8 vCPUs (AMD EPYC).", "single points in HSE06, DD-PBE0, HISS, with the search for lower states, in our DFT code, 5 runs (167 atoms): 43 to 263 s each on one H100.", "HSE06 saddle search and single point, in our DFT code, 4 runs (167 atoms): 28 to 46 s each on one H200.", "r²SCAN relaxation and single point, in our DFT code, 4 runs (167 atoms): 201 to 242 s each on 8 vCPUs (AMD EPYC).", "HSE06 relaxation and single point, in our DFT code, 4 runs (167 atoms): 20 to 26 s each on one H200.", "the whole cell's rough r²SCAN force constants, by finite differences, in our DFT code, 6 runs (167 atoms): 157 to 186 s each on one H200.", "single points in HSE06, DD-PBE0, HISS, with the search for lower states, in our DFT code, 3 runs (167 atoms): 38 to 53 s each on one H200.", "the whole cell's rough r²SCAN force constants, by finite differences, in our DFT code (167 atoms): 7,405 s on 16 vCPUs (Intel Xeon).", "single points in r²SCAN, HSE06, DD-PBE0, HISS, with the search for lower states, in our DFT code, 3 runs (167 atoms): 44 to 63 s each on one H100.", "the whole cell's rough r²SCAN force constants, by finite differences, in our DFT code (167 atoms): 180 s on one H100."]}